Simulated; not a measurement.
{"formula": "BaVOF5", "space_group": "Pbcm", "property": "band gap", "method": {"name": "HSE06, without phonons or spin–orbit coupling, but for the values that name the coupling", "program": "dft"}, "notes": ["Coordinates of k are in the reciprocal axes of the conventional cell."], "values": {"band_gap_eV": 5.01, "gap_type": "direct", "valence_top_at": "Γ", "conduction_bottom_at": "Γ", "least_direct_gap_eV": 5.01, "band_gap_with_spin_orbit_eV": 5.0}, "structure": {"cell": {"a": 4.912, "b": 9.935, "c": 9.81}, "sites": [["Ba", "4c", -0.0149, 0.25, 0], ["V", "4d", 0.4073, 0.5506, 0.25], ["O", "4d", 0.3494, 0.9476, 0.25], ["F", "4d", 0.0769, 0.6843, 0.25], ["F", "8e", 0.1979, 0.0268, 0.6157], ["F", "8e", 0.4728, 0.1683, 0.1179]], "relaxed_in": "r²SCAN", "starting_structure": "a guess, made by putting other elements into another crystal's structure, and relaxing or resizing it with learned potentials"}, "ground_state": {"method": "r²SCAN", "program": "dft", "energy_above_hull_meV_per_atom": 0, "band_gap_eV": 3.32, "magnetic_order": "none"}, "notes_on_the_results": {"notes": ["The conduction bands are as low at the zone-boundary point k = (0, 0.5, 0), to within 0.01 eV.", "The gap with spin–orbit coupling is HSE06's, less the 0.01 eV that the coupling takes from the gap in r²SCAN on this structure."], "on_the_method": {"known_error": "In our tests on 35 oxides of early transition metals to which it gave over 4 eV, HSE06's gap was always wider than the measured one, mostly an edge of absorption, by 1.0 eV on average."}}, "run_times": {"this_property": ["HSE06 single point with band energies (32 atoms, 12 k-points, bands at 5 k-points): 37 s on 16 vCPUs (AMD EPYC).", "r²SCAN+SOC single point with band energies (32 atoms, 24 k-points, with a search for the band edges over many further k-points): 32 s on 16 vCPUs (AMD EPYC).", "Together these used 18 vCPU-minutes.", "Of these, the runs added for a study of the band edges with spin–orbit coupling (methods run: r²SCAN+SOC) used 8.5 vCPU-minutes.", "A calculation may also rest on runs that weren't added for it."]}}